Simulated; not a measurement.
{"formula": "Li2ThS3", "space_group": "C2/m", "property": "Bader charges", "method": {"name": "r²SCAN, with Bader's analysis of the density", "program": "our DFT code", "known_error": "In our tests on over 100 crystals, our DFT code's and VASP's mean charges of an element differed by 0.01 e in the median, and by about 0.3 e at most, in perchlorates, where our DFT code's match a calculation with all the electrons."}, "notes": ["A Bader charge is not an oxidation state: in a salt it's usually smaller, and in an alloy it also counts how the atoms share the space.", "Our own script averages the atoms' charges, and gives any maximum of the density on a bond between two like atoms of a non-metal or metalloid to those atoms.", "The values leave out spin–orbit coupling.", "The remaining notes are on the crystal's structure and ground state.", "The gap in r²SCAN is typically 20 to 30% too narrow, by our tests."], "values": {"mean_charges_e": {"Li": 0.91, "Th": 2.35, "S": -1.39}, "mean_basin_volumes_Å3": {"Li": 4.1, "Th": 20.3, "S": 33.3}}, "structure": {"cell": {"a": 6.934, "b": 11.975, "c": 6.598, "beta": 110.56}, "sites": [["Li", "2a", 0, 0, 0], ["Li", "2d", 0, 0.5, 0.5], ["Li", "4g", 0, 0.3381, 0], ["Th", "4h", 0, 0.167, 0.5], ["S", "4i", 0.2462, 0, 0.756], ["S", "8j", 0.2471, 0.1685, 0.2485]], "relaxed_in": "r²SCAN", "starting_structure": "a guess, made by putting other elements into another crystal's structure, and relaxing or resizing it with learned potentials"}, "ground_state": {"method": "r²SCAN", "program": "our DFT code", "energy_above_hull_meV_per_atom": 38, "magnetic_order": "none"}, "run_times": {"this_property": ["Our DFT code, r²SCAN single point with Bader charges (12 atoms, 180 k-points): 31 s on 4 vCPUs (Intel Xeon)."]}}